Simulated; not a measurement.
{"material": "Fd-3m La₂Zr₂O₇(110) on P-43m Cu₃VSe₄(110)", "family": "junctions of semiconductors and insulators", "design": {"substrate": "Cu3VSe4", "film": "La2Zr2O7", "fit": 1}, "method": "One abrupt interface between two stoichiometric slabs in vacuum, at 0 K, with the film strained to the substrate. Indices are on the axes of each space group's standard setting. Each crystal was relaxed beforehand in r²SCAN+rVV10 in VASP. The learned potential PET-MAD ranked its faces and endings, and with D3 chose the arrangement, and but for magnetic metals and some other magnets set the film's thinning and inner displacements and each slab's far face, which DFT holds as they are. r²SCAN+rVV10 in our DFT code (PAW, 480 eV, dipole correction) relaxed up to 6 Å on each side of the interface, and the same atoms of each slab alone, for up to three pairs of endings. The values are those of the pair with the highest work of separation less the cost of its two cuts, which is the potential's less what the bare slabs gain in DFT. Band edges are those of the unstrained bulk crystals in HSE06, plus any spin–orbit shift from r²SCAN in VASP, lined up by the atoms' potentials in each slab's middle, and followed to the interface along any field there.", "check_against_measurements": {"summary": "The valence offsets were compared with published measurements on 103 pairs, whatever face was measured, and the conduction offsets on 40, many of them derived from measured gaps. They were 0.91 and 0.93 eV off (root mean square). Half of the valence offsets were within 0.38 eV, but 19 missed by over 1 eV, and the worst by 3.9 eV. Sorted afterwards, those with a face that is said to be made neutral by a partly filled plane, or with a warning of a field, did no better than predicting no change, and those with a gap of over 6 eV were about 1.2 eV off. The work and the dipole are unchecked. About a fifth of the library was added after this comparison: most of its magnets, ordered alloys and semimetals, every crystal of over 24 atoms, and those with Pr, Nd or a noble gas.", "properties": {"valence offset": {"bar": "missed, with a mean error in a change of 0.92 eV, against a bar of 0.35 and 1.76 for predicting no change", "least_change_taken_as_resolved": "0.95 eV"}, "conduction offset": {"bar": "missed, with a mean error in a change of 0.70 eV, against a bar of 0.35 and 1.42 for predicting no change", "least_change_taken_as_resolved": "0.95 eV"}}}, "known_limit": "Our DFT code often warns that a k-mesh, which is shifted off Γ, lacks the crystal's symmetry. For 107 bulk crystals with that warning, the HSE06 gaps were within 0.1 eV of VASP's. Its effect on the slabs is untested.", "warnings": ["Nothing tests how far the two crystals would react in time, or whether this interface could be grown. Other faces, endings or oxygen contents can give very different values."], "caution": "Some of these results are doubtful; see the notes after them.", "substrate": {"formula": "Cu3VSe4", "space_group": "P-43m", "lattice_lengths_A": [5.546, 5.546, 5.546], "face": "(110)", "cells_in_the_ending": 1, "outer_planes_before_relaxing": "CuSe, CuVSe₂ at 2.0 Å (the cut goes through a plane of Cu₂Se₂, and leaves it partly filled, with CuSe)", "on_the_relaxed_bare_face": "each element's outermost atom lies at a depth of 0.0 Å for Se, 0.3 Å for Cu and 1.9 Å for V", "hse06_gap_eV": 1.7, "r2scan_rvv10_gap_without_spin_orbit_coupling_eV": 0.99, "spin_orbit_coupling_included": true, "bare_ionisation_energy_eV": 5.63, "bare_electron_affinity_eV": 3.93}, "film": {"formula": "La2Zr2O7", "space_group": "Fd-3m", "lattice_lengths_A": [10.784, 10.784, 10.784], "face": "(110)", "cells_in_the_ending": 1, "outer_planes_before_relaxing": "O₂, LaZr at 0.3 Å, O₂ at 0.7 Å, La₂Zr₂O₆ at 2.2 Å (the cut goes through a plane of O₄, and leaves it partly filled, with O₂)", "on_the_relaxed_bare_face": "each element's outermost atom lies at a depth of 0.0 Å for O, 0.2 Å for La and 0.3 Å for Zr", "note": "The lattice lengths are the unstrained crystal's, and the bare levels the strained film's.", "hse06_gap_eV": 5.55, "r2scan_rvv10_gap_without_spin_orbit_coupling_eV": 4.49, "spin_orbit_coupling_included": true, "bare_ionisation_energy_eV": 6.65, "bare_electron_affinity_eV": 1.1}, "fit": "1 cell of La₂Zr₂O₇(110) on 2 of Cu₃VSe₄(110), with [1-10] along [1-10], in 87.0 Å² and 206 atoms; the film is strained by +2.9% and +2.9% in the plane and −1.8% along its normal", "values": {"valence_offset_eV": -2.29, "conduction_offset_eV": 1.56, "work_of_separation_J_per_m2": 0.8, "shortest_distance_across_A": 1.87, "interface_dipole_eV": -1.26, "alignment": "straddling (type I), with the lower conduction edge in Cu₃VSe₄ and the higher valence edge in Cu₃VSe₄"}, "standard_errors": {}, "definitions": {"valence_offset_eV": "The film's valence edge less the substrate's.", "conduction_offset_eV": "The film's conduction edge less the substrate's.", "work_of_separation_J_per_m2": "The energy to part the interface into two relaxed slabs, with the film still strained.", "shortest_distance_across_A": "The shortest distance between an atom of the substrate and one of the film.", "interface_dipole_eV": "How far joining raises the film's levels against the substrate's, from where a common vacuum level puts them."}, "search": ["the learned potential PET-MAD, with D3's dispersion, relaxed 32 placings, and has a work of separation of 0.79 J/m² for this one", "Cu₃VSe₄ ends, before relaxing and in one cell of its face, in CuSe, CuVSe₂ at 2.0 Å (the cut goes through a plane of Cu₂Se₂, and leaves it partly filled, with CuSe)", "La₂Zr₂O₇ ends, before relaxing and in one cell of its face, in O₂, LaZr at 0.3 Å, O₂ at 0.7 Å, La₂Zr₂O₆ at 2.2 Å (the cut goes through a plane of O₄, and leaves it partly filled, with O₂)"], "other_endings": [], "bonding": "shortest distance across 1.87 Å (O–Cu, the film's atom first); contacts within 1.17 times their covalent radii and 0.7 Å of both atoms' shortest: O–Cu 2.3 per nm² at 1.87–1.88 Å, La–Se 3.4 per nm² at 3.17–3.46 Å, La–Cu 1.1 per nm² at 3.61 Å, La–V 1.1 per nm² at 3.80 Å", "structure": {"cell_A": [[0.0, 7.844, 0.0], [-11.093, 0.0, 0.0], [0.0, 0.0, 57.6]], "symbols": "Cu Se Cu V Se Se Se Cu Cu Se Cu V Se Se Se Cu Cu Se Cu V Se Se Se Cu Cu Se Cu V Se Se Se Cu Cu Se Cu V Se Se Se Cu Cu Se Cu V Se Se Se Cu Cu Se Cu V Se Se Se Cu Cu Se Cu V Se Se Se Cu Cu Se Cu V Se Se Se Cu Cu Se Cu V Se Se Se Cu Cu Se Cu V Se Se Se Cu Cu Se Cu V Se Se Se Cu O O La Zr O O La La Zr Zr O O O O O O O O O O La La Zr Zr O O O O La La Zr Zr O O O O O O O O O O La La Zr Zr O O O O La La Zr Zr O O O O O O O O O O La La Zr Zr O O O O La La Zr Zr O O O O O O O O O O La La Zr Zr O O O O La La Zr Zr O O O O O O O O La Zr O O", "substrate_atoms": 96, "positions_from_the_learned_potential_A": [[-2.46, 2.01, 7.43], [-1.44, 0.02, 6.97], [-5.55, 0.0, 8.87], [-2.79, 7.82, 8.9], [-4.17, 1.98, 8.95], [-4.08, 5.95, 8.82], [-1.42, 7.82, 10.81], [-2.81, 5.87, 10.84], [-2.75, 1.95, 10.87], [-1.42, 3.93, 10.9], [-5.55, 3.92, 12.82], [-2.77, 3.92, 12.82], [-4.13, 5.84, 12.82], [-4.13, 2.0, 12.82], [-1.42, 3.92, 14.74], [-2.77, 1.96, 14.78], [-2.77, 5.88, 14.78], [-1.42, 0.0, 14.82], [-5.55, 0.0, 16.74], [-2.77, 0.0, 16.74], [-4.13, 1.92, 16.74], [-4.13, 5.92, 16.74], [-1.42, 0.0, 18.66], [-2.77, 5.88, 18.7], [-2.77, 1.96, 18.7], [-1.42, 3.92, 18.74], [-5.55, 3.92, 20.66], [-2.77, 3.92, 20.66], [-4.13, 5.84, 20.66], [-4.13, 2.0, 20.66], [-1.42, 3.92, 22.58], [-2.77, 1.96, 22.62], [-2.77, 5.88, 22.62], [-1.42, 0.0, 22.66], [-5.55, 0.0, 24.59], [-2.77, 0.0, 24.59], [-4.13, 1.92, 24.59], [-4.13, 5.92, 24.59], [-1.41, 0.01, 26.5], [-2.76, 5.89, 26.56], [-2.77, 1.97, 26.51], [-1.39, 3.92, 26.55], [-5.5, 4.03, 28.48], [-2.81, 3.84, 28.42], [-3.96, 5.91, 28.64], [-4.2, 2.04, 28.4], [-1.6, 3.49, 30.32], [-2.11, 5.8, 30.08], [-8.0, 2.01, 7.43], [-6.98, 0.02, 6.97], [-0.0, 0.0, 8.87], [-8.33, 7.82, 8.9], [-9.72, 1.98, 8.95], [-9.63, 5.95, 8.82], [-6.97, 7.82, 10.81], [-8.36, 5.87, 10.84], [-8.3, 1.95, 10.87], [-6.96, 3.93, 10.9], [0.0, 3.92, 12.82], [-8.32, 3.92, 12.82], [-9.68, 5.84, 12.82], [-9.68, 2.0, 12.82], [-6.96, 3.92, 14.74], [-8.32, 1.96, 14.78], [-8.32, 5.88, 14.78], [-6.96, 0.0, 14.82], [0.0, 0.0, 16.74], [-8.32, 0.0, 16.74], [-9.68, 1.92, 16.74], [-9.68, 5.92, 16.74], [-6.96, 0.0, 18.66], [-8.32, 5.88, 18.7], [-8.32, 1.96, 18.7], [-6.96, 3.92, 18.74], [0.0, 3.92, 20.66], [-8.32, 3.92, 20.66], [-9.68, 5.84, 20.66], [-9.68, 2.0, 20.66], [-6.96, 3.92, 22.58], [-8.32, 1.96, 22.62], [-8.32, 5.88, 22.62], [-6.96, 0.0, 22.66], [0.0, 0.0, 24.59], [-8.32, 0.0, 24.59], [-9.68, 1.92, 24.59], [-9.68, 5.92, 24.59], [-6.97, 0.01, 26.51], [-8.36, 5.92, 26.58], [-8.33, 1.98, 26.56], [-6.98, 3.97, 26.6], [-0.02, 3.86, 28.53], [-8.28, 3.93, 28.52], [-9.71, 5.85, 28.57], [-9.58, 2.01, 28.6], [-6.88, 3.86, 30.42], [-8.41, 5.63, 30.46], [-0.31, 5.66, 50.61], [-0.47, 1.19, 50.63], [-9.99, 3.78, 50.39], [-10.36, 7.47, 50.31], [-8.81, 1.05, 50.06], [-8.79, 5.86, 50.08], [-1.81, 1.56, 48.67], [-1.86, 5.44, 48.6], [-7.62, 1.47, 48.49], [-7.57, 5.57, 48.46], [-0.26, 3.54, 48.61], [-3.03, 7.44, 48.48], [-6.73, 7.44, 48.47], [-8.2, 3.53, 48.71], [-11.07, 7.43, 48.49], [-3.37, 3.51, 48.61], [-8.85, 1.24, 46.96], [-5.98, 1.95, 47.24], [-5.97, 5.08, 47.22], [-8.83, 5.8, 46.96], [-4.65, 7.47, 46.91], [-10.29, 3.5, 46.61], [-10.27, 7.44, 46.61], [-4.52, 3.5, 46.88], [-0.43, 5.81, 46.36], [-3.22, 5.09, 46.37], [-3.24, 1.92, 46.35], [-0.43, 1.22, 46.37], [-7.4, 5.48, 44.84], [-7.4, 1.55, 44.84], [-1.85, 5.48, 44.84], [-1.85, 1.55, 44.84], [-6.04, 7.43, 44.84], [-8.76, 3.52, 44.84], [-0.97, 3.52, 44.84], [-2.73, 7.43, 44.85], [-5.53, 3.5, 44.84], [-9.27, 7.44, 44.84], [-3.24, 5.12, 43.29], [-0.46, 5.83, 43.3], [-0.45, 1.2, 43.29], [-3.24, 1.91, 43.29], [-10.17, 3.52, 42.97], [-4.62, 7.44, 42.97], [-4.62, 3.52, 42.97], [-10.17, 7.44, 42.97], [-6.01, 1.91, 42.65], [-8.78, 1.2, 42.65], [-8.79, 5.83, 42.64], [-6.0, 5.12, 42.65], [-1.85, 1.55, 41.1], [-1.85, 5.48, 41.1], [-7.4, 1.55, 41.1], [-7.39, 5.48, 41.1], [-0.49, 3.51, 41.1], [-3.21, 7.44, 41.1], [-6.51, 7.44, 41.1], [-8.28, 3.51, 41.1], [-11.08, 7.42, 41.1], [-3.72, 3.52, 41.1], [-8.78, 1.2, 39.55], [-6.01, 1.91, 39.55], [-6.0, 5.13, 39.55], [-8.79, 5.83, 39.55], [-4.62, 7.44, 39.22], [-10.17, 3.52, 39.22], [-10.17, 7.44, 39.23], [-4.62, 3.51, 39.23], [-0.46, 5.83, 38.9], [-3.24, 5.12, 38.91], [-3.24, 1.91, 38.9], [-0.45, 1.2, 38.9], [-7.4, 5.48, 37.35], [-7.4, 1.55, 37.35], [-1.85, 5.48, 37.35], [-1.85, 1.55, 37.35], [-6.04, 7.43, 37.35], [-8.76, 3.52, 37.35], [-0.97, 3.52, 37.35], [-2.73, 7.43, 37.36], [-5.53, 3.5, 37.35], [-9.27, 7.44, 37.35], [-3.25, 5.13, 35.84], [-0.43, 5.82, 35.86], [-0.44, 1.22, 35.8], [-3.23, 1.95, 35.85], [-10.28, 3.56, 35.53], [-4.65, 7.43, 35.3], [-4.53, 3.52, 35.35], [-10.28, 7.45, 35.57], [-5.96, 1.91, 34.98], [-8.81, 1.2, 35.23], [-8.82, 5.79, 35.24], [-6.01, 5.07, 35.0], [-1.91, 1.68, 33.58], [-1.87, 5.51, 33.55], [-7.55, 1.43, 33.74], [-7.59, 5.51, 33.74], [-0.31, 3.62, 33.57], [-3.05, 7.5, 33.75], [-6.73, 7.39, 33.7], [-8.23, 3.47, 33.58], [-11.02, 7.31, 33.69], [-3.41, 3.54, 33.62], [-8.79, 1.11, 32.15], [-8.97, 5.95, 32.23], [-9.88, 3.14, 31.78], [-10.43, 7.51, 31.84], [-0.93, 6.39, 31.39], [-0.31, 1.41, 31.79]], "relaxed_positions_A": [[-2.46, 2.01, 7.43], [-1.44, 0.02, 6.97], [-5.55, 0.0, 8.87], [-2.79, 7.82, 8.9], [-4.17, 1.98, 8.95], [-4.08, 5.95, 8.82], [-1.42, 7.82, 10.81], [-2.81, 5.87, 10.84], [-2.75, 1.95, 10.87], [-1.42, 3.93, 10.9], [-5.55, 3.92, 12.82], [-2.77, 3.92, 12.82], [-4.13, 5.84, 12.82], [-4.13, 2.0, 12.82], [-1.42, 3.92, 14.74], [-2.77, 1.96, 14.78], [-2.77, 5.88, 14.78], [-1.42, 0.0, 14.82], [-5.55, 0.0, 16.74], [-2.77, 0.0, 16.74], [-4.13, 1.92, 16.74], [-4.13, 5.92, 16.74], [-1.42, 0.0, 18.66], [-2.77, 5.88, 18.7], [-2.77, 1.96, 18.7], [-1.42, 3.92, 18.74], [-5.55, 3.92, 20.66], [-2.77, 3.92, 20.66], [-4.13, 5.84, 20.66], [-4.13, 2.0, 20.66], [-1.42, 3.92, 22.58], [-2.77, 1.96, 22.62], [-2.77, 5.88, 22.62], [-1.42, 0.0, 22.66], [-5.55, 0.0, 24.59], [-2.77, 0.0, 24.59], [-4.13, 1.92, 24.59], [-4.13, 5.92, 24.59], [-1.41, 0.0, 26.5], [-2.75, 5.88, 26.55], [-2.78, 1.95, 26.51], [-1.39, 3.9, 26.51], [-5.49, 4.06, 28.43], [-2.8, 3.84, 28.4], [-3.92, 5.93, 28.65], [-4.23, 2.04, 28.39], [-1.56, 3.43, 30.26], [-2.08, 5.71, 30.11], [-8.0, 2.01, 7.43], [-6.98, 0.02, 6.97], [-0.0, 0.0, 8.87], [-8.33, 7.82, 8.9], [-9.72, 1.98, 8.95], [-9.63, 5.95, 8.82], [-6.97, 7.82, 10.81], [-8.36, 5.87, 10.84], [-8.3, 1.95, 10.87], [-6.96, 3.93, 10.9], [0.0, 3.92, 12.82], [-8.32, 3.92, 12.82], [-9.68, 5.84, 12.82], [-9.68, 2.0, 12.82], [-6.96, 3.92, 14.74], [-8.32, 1.96, 14.78], [-8.32, 5.88, 14.78], [-6.96, 0.0, 14.82], [0.0, 0.0, 16.74], [-8.32, 0.0, 16.74], [-9.68, 1.92, 16.74], [-9.68, 5.92, 16.74], [-6.96, 0.0, 18.66], [-8.32, 5.88, 18.7], [-8.32, 1.96, 18.7], [-6.96, 3.92, 18.74], [0.0, 3.92, 20.66], [-8.32, 3.92, 20.66], [-9.68, 5.84, 20.66], [-9.68, 2.0, 20.66], [-6.96, 3.92, 22.58], [-8.32, 1.96, 22.62], [-8.32, 5.88, 22.62], [-6.96, 0.0, 22.66], [0.0, 0.0, 24.59], [-8.32, 0.0, 24.59], [-9.68, 1.92, 24.59], [-9.68, 5.92, 24.59], [-6.96, 0.01, 26.5], [-8.35, 5.92, 26.57], [-8.29, 1.99, 26.53], [-6.96, 3.99, 26.55], [0.01, 3.84, 28.47], [-8.27, 3.94, 28.48], [-9.71, 5.85, 28.56], [-9.56, 2.02, 28.56], [-6.89, 3.85, 30.36], [-8.4, 5.63, 30.45], [-0.33, 5.66, 50.66], [-0.49, 1.2, 50.68], [-10.01, 3.78, 50.43], [-10.37, 7.48, 50.35], [-8.82, 1.06, 50.11], [-8.8, 5.87, 50.12], [-1.82, 1.56, 48.72], [-1.87, 5.45, 48.64], [-7.63, 1.48, 48.54], [-7.59, 5.58, 48.51], [-0.27, 3.54, 48.66], [-3.05, 7.44, 48.52], [-6.75, 7.45, 48.51], [-8.21, 3.53, 48.76], [-11.08, 7.43, 48.54], [-3.39, 3.52, 48.65], [-8.86, 1.25, 47.01], [-5.99, 1.96, 47.29], [-5.99, 5.09, 47.27], [-8.85, 5.81, 47.01], [-4.66, 7.48, 46.96], [-10.31, 3.51, 46.66], [-10.29, 7.44, 46.66], [-4.54, 3.51, 46.93], [-0.45, 5.82, 46.41], [-3.23, 5.1, 46.42], [-3.26, 1.93, 46.39], [-0.45, 1.23, 46.41], [-7.41, 5.48, 44.89], [-7.41, 1.56, 44.89], [-1.86, 5.48, 44.89], [-1.86, 1.56, 44.89], [-6.05, 7.44, 44.89], [-8.77, 3.52, 44.89], [-0.98, 3.52, 44.89], [-2.74, 7.44, 44.89], [-5.54, 3.51, 44.89], [-9.28, 7.45, 44.89], [-3.25, 5.12, 43.34], [-0.47, 5.84, 43.34], [-0.47, 1.21, 43.34], [-3.26, 1.91, 43.34], [-10.18, 3.52, 43.02], [-4.64, 7.44, 43.02], [-4.64, 3.52, 43.02], [-10.18, 7.44, 43.02], [-6.02, 1.91, 42.69], [-8.8, 1.2, 42.7], [-8.81, 5.84, 42.69], [-6.01, 5.13, 42.7], [-1.86, 1.56, 41.14], [-1.86, 5.48, 41.14], [-7.41, 1.56, 41.15], [-7.41, 5.48, 41.14], [-0.5, 3.52, 41.14], [-3.22, 7.45, 41.14], [-6.53, 7.45, 41.14], [-8.29, 3.52, 41.15], [-11.09, 7.43, 41.15], [-3.74, 3.53, 41.14], [-8.8, 1.2, 39.6], [-6.02, 1.92, 39.6], [-6.01, 5.13, 39.6], [-8.81, 5.83, 39.6], [-4.64, 7.44, 39.27], [-10.18, 3.52, 39.27], [-10.18, 7.44, 39.27], [-4.64, 3.52, 39.27], [-0.47, 5.84, 38.95], [-3.25, 5.12, 38.95], [-3.26, 1.91, 38.95], [-0.47, 1.21, 38.95], [-7.41, 5.48, 37.4], [-7.41, 1.56, 37.4], [-1.86, 5.48, 37.4], [-1.86, 1.56, 37.4], [-6.05, 7.44, 37.4], [-8.77, 3.52, 37.4], [-0.98, 3.52, 37.4], [-2.74, 7.44, 37.4], [-5.54, 3.51, 37.4], [-9.28, 7.45, 37.4], [-3.28, 5.15, 35.88], [-0.46, 5.83, 35.89], [-0.47, 1.23, 35.83], [-3.26, 1.94, 35.89], [-10.28, 3.56, 35.57], [-4.64, 7.44, 35.37], [-4.55, 3.53, 35.4], [-10.29, 7.45, 35.62], [-5.97, 1.93, 35.03], [-8.84, 1.22, 35.27], [-8.85, 5.78, 35.28], [-6.03, 5.07, 35.05], [-1.92, 1.67, 33.64], [-1.88, 5.51, 33.61], [-7.56, 1.44, 33.79], [-7.6, 5.52, 33.8], [-0.31, 3.62, 33.6], [-3.06, 7.5, 33.79], [-6.75, 7.4, 33.78], [-8.24, 3.49, 33.61], [-11.01, 7.3, 33.73], [-3.41, 3.55, 33.67], [-8.79, 1.11, 32.18], [-8.92, 5.97, 32.22], [-9.91, 3.14, 31.81], [-10.44, 7.5, 31.88], [-0.92, 6.34, 31.44], [-0.32, 1.4, 31.82]], "largest_force_eV_per_A": 0.059}, "notes_on_the_results": {"warnings": ["Cu₃VSe₄'s bare levels, and so the dipole, are those of its partly filled plane, and may be far from a real surface's. So may the line-up, where the crystals hardly bond.", "In the slab of La₂Zr₂O₇, the elements' potentials have shifted from the bulk's by amounts that differ by 0.38 eV, and their mean places its edges.", "La₂Zr₂O₇'s bare levels, and so the dipole, are those of its partly filled plane, and may be far from a real surface's. So may the line-up, where the crystals hardly bond.", "Alone, the slab of Cu₃VSe₄ has rearranged, moving an atom of Cu by 2.8 Å. Its bare levels are that slab's, and the work is measured against it."]}, "run_times": ["structure search with the learned potential PET-MAD and D3 (206 atoms): 737 s on 16 vCPUs (AMD EPYC).", "r²SCAN+rVV10 potentials and edges of a bulk crystal in our DFT code, 2 runs (8 to 22 atoms): 6 to 9 s each on 16 vCPUs (AMD EPYC, Intel Xeon).", "HSE06 band edges of a bulk crystal in our DFT code (8 atoms): 11 s on 16 vCPUs (Intel Xeon).", "HSE06 band edges of a bulk crystal in our DFT code (22 atoms): 13 s on 60 vCPUs (AMD EPYC).", "r²SCAN+rVV10 relaxation of a slab in our DFT code, 3 runs (96 to 206 atoms): 117 to 1,544 s each on 16 vCPUs (AMD EPYC, Intel Xeon).", "r²SCAN+rVV10 single point of a slab in our DFT code, 3 runs (96 to 206 atoms): 67 to 617 s each on 16 vCPUs (AMD EPYC)."]}